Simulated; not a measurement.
{"what": "One Ar atom of 75 eV hits Si(100)-(2×1), with one F on each dimer atom, along the normal, as an ion from a plasma would", "aimed_at": "point 1 of an evenly scattered sequence", "series": "Other records change one of the energy, the projectile, the angle, the aim and the surface.", "method": "Born–Oppenheimer dynamics on r²SCAN forces from plane-wave PAW DFT in VASP, at a cutoff of 400 eV, with the PAW files Si_GW, H_GW, F_GW_new and Ar_GW, the Γ point, Gaussian smearing of 0.08 eV and no dipole correction. Our script moved the atoms by velocity Verlet, with a varying time step. The slab was relaxed in r²SCAN, to forces of 0.02 eV/Å, and starts at rest, with no thermal or zero-point motion. The Ar arrives as a neutral atom with 75 eV far from the surface, and stands for an ion that has been neutralised on its way in. The atoms at the slab's back are on weak springs, with friction and a mass of at least 16 daltons, so that they take up the shock as a deep solid would. Atoms over 6.1 Å to the side of the first contact have a weaker friction, which takes up what would have spread sideways, unless the projectile has touched them or they're off their sites. Spin-polarised states are tried as atoms come loose. They're also tried every 70 steps while a bond is broken. If a trial's state is lower, and the atom or group that gains the moment is loose, that gets the difference back as motion, having been pulled back by too high a state. Otherwise the difference is lost. Whatever comes clear of the slab is taken out of the cell, and its energy is corrected for the rest of its way by calculating it and the slab apart. The run ends 60 fs after the last atom had 1 eV or was on its way out, or at a limit of time or steps. It goes on for up to 510 fs after the hardest collision while a halogen, or a projectile heavier than He, is driven in and most of the energy is potential, since it may then rebound. If a bond has changed, an atom other than H is over 2 Å from its place, or the slab has gained or lost an atom, it's then relaxed with its back held, which is a sudden quench.", "surface": "The slab was cut from the bulk crystal, with 7 atomic layers and an H-capped back. The lowest 2 layers and their H are held. For this impact it was repeated sideways, to 2 times the area and thickened by 2.7 Å of its crystal. The cell is Si₁₄₄F₁₆H₃₂, over 236 Å², and 13.2 Å thick. Here only 64 atoms count as its back, and the rest are free.", "known_errors": "This is one trajectory, and no yield or mean. The first collision changes smoothly with the aim and the energy, but what leaves and what damage stays can change wholly with a shift of a few tenths of an Å, as a real surface's vibrations would bring. The surface is undamaged, where one under a plasma is soon disordered. The electrons stay in their ground state, so an ion's neutralisation energy and any heating of the electrons are left out. Along the part of its path that lies no more than 1 Å outside the slab, Lindhard and Scharff's formula puts the projectile's loss to them at 3.9 eV (5% of its energy), which is only a rough guide for so slow an atom. The usual cells' sizes and frictions were tested with the learned potential NEP89 and a ZBL repulsion, on 780 impacts of Ar at 25 to 75 eV on 13 surfaces, against cells of about 800 to 1,500 atoms, which for the amorphous ones were wider but no deeper. The projectile's fate was the same in 97%, and the energy that it kept differed by a mean 0.4% of the impact's. Where either cell lost an atom off its top, both lost as many in about 70%. The counts of broken bonds differed by 28% of their mean. This sort of impact hasn't been checked against measurements.", "depths": "Depths count down from the host's top, which is the highest atom of its own elements in the slab at rest, outside any loose molecule, and are negative above that. Bonds are judged by distance.", "first_atoms_near_the_line_of_flight_in_r²SCAN": [{"atom": "Si", "depth_Å": 2.46, "off_the_line_by_Å": 1.31, "bonded_to": "4 Si", "its_shortest_bond_Å": 2.37}, {"atom": "Si", "depth_Å": 3.85, "off_the_line_by_Å": 0.63, "bonded_to": "4 Si", "its_shortest_bond_Å": 2.37}, {"atom": "Si", "depth_Å": 5.28, "off_the_line_by_Å": 1.89, "bonded_to": "4 Si", "its_shortest_bond_Å": 2.34}, {"atom": "Si", "depth_Å": 8.01, "off_the_line_by_Å": 1.31, "bonded_to": "4 Si", "its_shortest_bond_Å": 2.34}], "outcome_in_r²SCAN": "The Ar hasn't left by the end, when it's 3.5 Å beneath the host's top, with 0.1 eV of kinetic energy. Knocked out through the back: Si. The impact reaches the slab's back, so the slab wasn't relaxed.", "the_trajectory_in_r²SCAN": {"fs": 551, "steps": 261, "the_projectile's_greatest_depth_Å": 4.73, "its_closest_approaches_Å": {"F": 2.12, "Si": 1.3}, "falls_to_a_lower_electronic_state": ["0.05 eV at 52 fs", "0.17 eV at 194 fs, of which 0.17 went back into motion", "0.05 eV at 467 fs"], "what_came_clear": [{"what": "Si", "through": "the back", "clear_after_fs": 308, "from_depths_Å": [8.0], "kinetic_energy_far_away_eV": 0.6, "degrees_from_the_normal": 87, "cost_of_the_rest_of_its_way_when_taken_out_eV": 0.08}], "greatest_kinetic_energy_of_one_of_the_slab's_atoms_eV": {"Si": {"in_the_trajectory": 50.6, "from_a_head-on_collision_of_two_free_atoms": 72.72}, "F": {"in_the_trajectory": 0.31, "from_a_head-on_collision_of_two_free_atoms": 65.53}}, "where_the_energy_is_at_the_end_eV": {"the_motion_of_all_that_left": 0.6, "the_motion_of_all_that_stayed": 2.82, "potential_energy": 19.63, "taken_up_by_friction": 51.57, "lost_in_changes_of_electronic_state": 0.1, "lost_by_the_total's_error": 0.29}, "some_steps": {"columns": ["fs", "the projectile's depth, Å", "its kinetic energy, eV", "its nearest atom, Å", "the slab's kinetic energy, eV", "the potential energy, eV"], "rows": [[0.7, -3.99, 75.02, "F 3.23", 0.0, -0.02], [4.1, -3.34, 74.94, "F 2.77", 0.0, 0.07], [7.5, -2.69, 74.53, "F 2.39", 0.0, 0.49], [11.0, -2.04, 73.68, "F 2.16", 0.04, 1.34], [14.4, -1.39, 73.23, "F 2.14", 0.19, 1.66], [17.9, -0.74, 73.37, "F 2.33", 0.37, 1.35], [21.3, -0.09, 72.54, "Si 2.65", 0.46, 2.12], [24.8, 0.56, 69.96, "Si 2.28", 0.53, 4.65], [39.1, 2.82, 21.07, "Si 1.30", 21.37, 32.95], [44.2, 3.1, 2.99, "Si 1.79", 53.74, 18.37], [208.9, 3.7, 0.82, "Si 2.99", 9.51, 23.98], [349.6, 1.92, 0.26, "Si 2.86", 5.18, 20.55], [550.6, 3.49, 0.08, "Si 2.83", 2.74, 19.63]]}}, "the_hardest_collision": {"about": "The step with the greatest force on the projectile, before anything had left. Its potential energy counts from the slab at rest and the projectile far away, and is a single point in each method on r²SCAN's structures. ", "fs": 39.1, "depth_Å": 2.82, "nearest_atom": "Si", "distance_Å": 1.3, "r²SCAN_force_eV_per_Å": 95.6, "the_projectile's_kinetic_energy_eV": 21.07, "potential_energy_eV": {"r²SCAN": 32.95, "r²SCAN+rVV10": 32.75, "PBEsol": 31.64, "RPBE": 33.5}, "the_methods'_spread": "1.86 eV, which is 2% of the impact's energy"}, "starting_structure": {"about": "36 atoms at and beneath the first contact, relaxed in r²SCAN. All places are in Cartesian Å, with x and y from the aim, and z from the host's top. The line of flight crosses x = y = 0 at z = 3.50.", "cell": [[10.872, 10.872, 0.0], [-10.872, 10.872, 0.0], [0.0, 0.0, 27.2]], "r²SCAN_gap_on_these_k-points_eV": 1.16, "atoms": ["F -2.00 1.12 1.52", "F 0.72 3.84 1.52", "F -4.72 -1.60 1.52", "F 3.43 -4.32 1.52", "F 0.96 -1.85 1.51", "F 3.68 0.87 1.51", "F -1.75 -4.56 1.51", "Si 1.35 -2.23 0.00", "Si -2.38 1.50 0.00", "Si 4.07 0.49 0.00", "Si 0.34 4.22 0.00", "Si 3.06 -3.94 0.00", "Si -1.37 -4.94 0.00", "Si -4.09 3.21 0.00", "Si -5.09 -1.22 0.00", "Si -0.57 2.41 -1.19", "Si -3.29 -0.31 -1.19", "Si 4.87 -3.03 -1.19", "Si 2.26 -0.42 -1.20", "Si -0.45 -3.14 -1.20", "Si 4.98 2.30 -1.20", "Si 2.15 5.13 -1.20", "Si 0.85 1.00 -2.46", "Si -1.87 -1.72 -2.46", "Si 3.56 3.71 -2.46", "Si 3.57 -1.73 -2.67", "Si -1.87 3.71 -2.67", "Si 0.85 -4.44 -2.67", "Si -4.59 0.99 -2.67", "Si -0.51 -0.37 -3.85", "Si 2.21 2.35 -3.85", "Si -3.23 -3.08 -3.85", "Si 2.21 -3.08 -4.00", "Si -3.23 2.35 -4.00", "Si 0.83 -1.70 -5.28", "Si -1.84 0.97 -5.28"]}, "run_times": ["r²SCAN relaxation in VASP (192 atoms): 1,748 s on 32 vCPUs (AMD EPYC).", "single points of a free atom or molecule in VASP, in several spin states (r²SCAN), 2 runs (1 atoms): 32 to 36 s each on 16 vCPUs (AMD EPYC, Intel Xeon).", "a leg of a r²SCAN trajectory in VASP, 8 runs (193 atoms): 6,017 to 7,594 s each on 32 vCPUs (AMD EPYC, Intel Xeon).", "single points in VASP (r²SCAN, r²SCAN+rVV10, PBEsol, RPBE), 2 runs (192 to 193 atoms): 603 to 649 s each on 32 vCPUs (AMD EPYC, Intel Xeon).", "single points of a free atom or molecule in VASP, in several spin states (r²SCAN, r²SCAN+rVV10, PBEsol, RPBE) (1 atoms): 54 s on 16 vCPUs (AMD EPYC).", "r²SCAN single point in VASP, with Bader's charges by critic2 (192 atoms): 302 s on 32 vCPUs (Intel Xeon)."]}